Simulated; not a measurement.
{"property": "local vibrational modes of a defect", "host": "zircon, ZrSiO₄", "formula": "ZrSiO4", "defect": "an interstitial H", "symbol": "H_i", "charge": "+1", "space_group_of_the_host": "I4_1/amd", "series": ["Local modes of an interstitial atom in zircon, ZrSiO₄", "Local modes of H_i in zircon, ZrSiO₄, by charge", "Local modes of H_i(+1) across hosts"], "method": "Every value is calculated by DFT, and not measured, in the plane-wave PAW program VASP 6.6.1, and is in the meta-GGA r²SCAN unless it's under another method's name. The cell has 96 sites, on the lattice of r²SCAN in our DFT code, with one mean-value k-point, a cutoff of 500 eV and the PAW files H_GW, O_GW_new, Si and Zr_sv_GW. Its charge has a uniform background, and its forces no correction for that. Each run began with a rough one in PBEsol, from neutral atoms, whose mismatch in charge can set off a BRMIX warning there. The form and spin that it starts from were the lowest at this charge in HSE06, in a search of many sites, shapes and spins in our DFT code, on an earlier build, in which this charge is stable for some Fermi levels. That leaves out states whose carrier spreads into the host's bands. Such a search misses a lower form in about 4% of cases. r²SCAN relaxed that start, and moved the light atom (H#1) by ±0.02 Å along three axes. The other force constants began as the perfect supercell's in r²SCAN, with guessed springs for new bonds. Those that a local mode needs were then calculated, by further moves along it, until at least 95% of it lay along calculated moves. That analysis is by our own code. To compare methods, the screened hybrid HSE06 and the GGAs PBEsol and RPBE were each set to relax the defect in that cell, and to move it there along the highest of those modes, up to three (only the highest of a degenerate set), allowing for a small change in their shape. All keep that one lattice. Each method's own would change its values. A stretch's anharmonic levels solve Schrödinger's equation on r²SCAN's curve along that mode alone. That leaves out its coupling to bends, rotation and the neighbours' own motion, which matters most for H between two atoms or in a strong hydrogen bond. There is no dispersion term, spin–orbit coupling, temperature or zero-point expansion of the lattice.", "lab_check": "For modes of H, r²SCAN passed a check against 43 measured lines, mostly stretches, in Si, Ge, III–V and II–VI compounds and oxides. Taking the anharmonic fundamental where one is given, it was 3.3% off on average and 12% at worst, and its changes between defects in one host were 15% off, with the right sign in all 61 that were over 3%. Ten of those stretches have only a harmonic value, which was 5% too high on average. With the same anharmonic shifts, HSE06 was about 4% off (mostly too high), PBEsol 6% (mostly too low) and RPBE 3%. Over both H and heavier atoms, 45 isotope shifts were 4.6% off. Most of the measured lines were read in abstracts, reviews and tables, and no mode in a gap of the host's bands was among them.", "known_error": "In 95 defects in oxides, nitrides and other crystals with wide gaps, a cell of about twice this size changed local modes by 0.5% on average and 2.6% at most, but for one that relaxed otherwise. A 2×2×2 k-mesh changed those of about 120 defects by 0.2% on average and 3% at most. Harder PAW files at 950 eV changed 115 defects' modes by 0.5% on average and 7% at most. Moving every atom changed three defects' by at most 0.2%. A mode near a band's edge can count as local in one cell and not in another, and one can be missed if it's weakly localised, above all in a gap, or if it lies mostly on a displaced neighbour. Under 1,000 cm⁻¹ HSE06's values, which come from its forces, are now and then rough. ", "definitions": "A local mode here lies outside the perfect crystal's phonon bands (over 1% above their top, or in a gap and 2.5% clear of them), and has at least 30% of its kinetic energy on the light atoms and their neighbours. The defect's other atoms may have modes of their own, which are given apart, and only where they were calculated and lie over 2% above the bands. The point group is that of the atoms within about 3 Å of the defect, to 0.05 Å. Modes that it makes degenerate are given as one, at their mean, since the cell's shape and its k-points can split them, and can lower the point group too. Wavenumbers are harmonic unless they're called anharmonic, and are for each element's commonest isotope. Whether a mode shows in infrared absorption or Raman scattering isn't calculated. A light atom's force constants and own wavenumbers are with every other atom held, along its three principal axes, and aren't lines of a spectrum. Its quartiles are those of the wavenumbers among which its kinetic energy along that axis is shared once all atoms move. Inside the host's bands these are rough, since they rest mostly on the perfect crystal's force constants, and are no sharp lines. A small v is a vacancy.", "notes": ["PBEsol has no value for a mode that may mix strongly with others in that method, or that it found unstable."], "structure_in_r²SCAN": {"shape": "One H lies between the sites, with 1 O at 1.00 Å.", "point_group": "C1", "atoms_Å": {"H#1": "0.000 0.000 0.000", "O#2": "-0.985 0.127 -0.080", "Zr#3": "-1.333 -2.086 -0.640", "O#4": "1.834 0.139 0.404", "Si#5": "-1.289 1.470 0.925"}, "largest_force_left_eV/Å": 0.008}, "electrons_in_r²SCAN": {"net_spin_μB": 0, "least_gap_within_one_spin_at_the_k_point_eV": 5.2, "energies_of_other_net_spins_above_it_unrelaxed_eV": {"2 μB": 5.25}}, "top_of_the_host's_phonon_bands_in_r²SCAN": "1104 cm⁻¹, from the force constants of a perfect cell of 180 sites. Those lack the long-range field of the longest longitudinal optical waves, which may lie higher, or in a gap. Without that field a gap among the optical bands can also close, and a mode in it then isn't listed.", "local_modes": [{"r²SCAN_wavenumber_cm⁻¹": 3194, "degeneracy": 1, "lies": "189% above the host's phonon bands", "motion": "It mainly stretches O#2–H#1.", "shares_of_its_kinetic_energy": {"H#1": 0.94, "O#2": 0.06}, "moves_for_a_longest_of_1": {"H#1": "0.99 -0.16 0.05", "O#2": "-0.06 0.01 0.00"}, "changes_of_bonds_with_those_moves": {"H#1–O#2": 1.06, "H#1–Zr#3": 0.4}, "direction_of_H#1's_move": "87° from the c axis", "isotopes_in_r²SCAN": [{"change": "D in place of H at H#1", "wavenumber_cm⁻¹": 2326, "shift_cm⁻¹": -867.5, "ratio_of_H's_to_D's": 1.373}, {"change": "¹⁸O in place of ¹⁶O at O#2", "wavenumber_cm⁻¹": 3183, "shift_cm⁻¹": -10.4}], "anharmonic_in_r²SCAN": {"fundamental_cm⁻¹": "not given, as the stretch pulls on the neighbours too hard for one coordinate to describe it, which makes its harmonic value rough too", "change_in_O#2–H#1_in_Å_and_energy_in_eV": ["-0.268 2.837", "-0.134 0.465", "0.000 0.000", "0.134 0.223", "0.268 0.621", "0.402 0.967", "0.537 1.176", "0.671 1.240"], "notes": ["The curve turns down again within its points, towards a second well."]}, "by_method_cm⁻¹": {"r²SCAN": 3194, "HSE06": 3284, "PBEsol": 2816, "RPBE": 3022}, "methods'_range_as_%_of_their_mean": 15.2}, {"r²SCAN_wavenumber_cm⁻¹": 1243, "degeneracy": 1, "lies": "13% above the host's phonon bands", "motion": "H#1 moves across its bond to O#2: a bend, or wag.", "shares_of_its_kinetic_energy": {"H#1": 0.9, "O#2": 0.05, "Si#5": 0.02}, "moves_for_a_longest_of_1": {"H#1": "0.10 0.89 0.44", "O#2": "-0.02 -0.04 -0.03"}, "changes_of_bonds_with_those_moves": {"H#1–Zr#3": 0.89}, "direction_of_H#1's_move": "64° from the c axis", "isotopes_in_r²SCAN": [{"change": "D in place of H at H#1", "no_value": "It then mixes with other modes, or no longer counts as local."}, {"change": "¹⁸O in place of ¹⁶O at O#2", "wavenumber_cm⁻¹": 1240, "shift_cm⁻¹": -3.2}], "by_method_cm⁻¹": {"r²SCAN": 1243, "HSE06": 1256, "PBEsol": 1220, "RPBE": 1222}, "methods'_range_as_%_of_their_mean": 2.9}, {"r²SCAN_wavenumber_cm⁻¹": 813, "degeneracy": 1, "lies": "in the gap between the host's phonon bands, from 676 to 869 cm⁻¹", "motion": "H#1 moves across its bond to O#2: a bend, or wag.", "shares_of_its_kinetic_energy": {"H#1": 0.67, "O#2": 0.11, "O#4": 0.03}, "moves_for_a_longest_of_1": {"H#1": "0.13 0.49 -0.86", "O#2": "0.01 0.03 0.10", "O#4": "0.00 0.05 -0.02"}, "changes_of_bonds_with_those_moves": {"H#1–Zr#3": 0.26}, "direction_of_H#1's_move": "31° from the c axis", "isotopes_in_r²SCAN": [{"change": "D in place of H at H#1", "no_value": "It then mixes with other modes, or no longer counts as local."}, {"change": "¹⁸O in place of ¹⁶O at O#2", "wavenumber_cm⁻¹": 809, "shift_cm⁻¹": -4.4}], "by_method_cm⁻¹": {"r²SCAN": 813, "HSE06": 818, "RPBE": 831}, "methods'_range_as_%_of_their_mean": 2.1}, {"r²SCAN_wavenumber_cm⁻¹": 768, "degeneracy": 1, "lies": "in the gap between the host's phonon bands, from 676 to 869 cm⁻¹", "motion": "It's mostly a motion of other atoms, with under a tenth of its kinetic energy on H#1.", "shares_of_its_kinetic_energy": {"O#2": 0.55, "Si#5": 0.28, "H#1": 0.08}, "moves_for_a_longest_of_1": {"H#1": "-0.24 -0.02 0.97", "O#2": "-0.15 0.57 0.24", "Si#5": "0.04 -0.31 -0.15"}, "changes_of_bonds_with_those_moves": {"H#1–Zr#3": 0.1}, "isotopes_in_r²SCAN": [{"change": "D in place of H at H#1", "wavenumber_cm⁻¹": 759, "shift_cm⁻¹": -8.9, "ratio_of_H's_to_D's": 1.012}]}], "light_atoms_in_r²SCAN": [{"atom": "H#1", "neighbours_Å": {"O#2": 0.996, "Zr#3": 2.557}, "angle_between_them_°": 64, "nearest_N_O_or_F_that_it_faces": "O#4, at 1.88 Å from it and 2.86 Å from O#2, with an angle of 166° at the H", "principal_axes": [{"axis": "-0.99 0.16 -0.05", "force_constant_eV/Å²": 35.6, "own_wavenumber_cm⁻¹": 3099, "quartiles_cm⁻¹": [3190, 3190, 3190]}, {"axis": "0.12 0.90 0.42", "force_constant_eV/Å²": 5.37, "own_wavenumber_cm⁻¹": 1203, "quartiles_cm⁻¹": [1240, 1240, 1240]}, {"axis": "-0.11 -0.41 0.91", "force_constant_eV/Å²": 2.28, "own_wavenumber_cm⁻¹": 785, "quartiles_cm⁻¹": [810, 810, 810]}], "harmonic_zero_point_energy_saved_by_D_meV": 90}], "bonds_by_method_Å": {"H#1–O#2": {"r²SCAN": 0.996, "HSE06": 0.991, "PBEsol": 1.025, "RPBE": 1.007}, "H#1···O#4": {"r²SCAN": 1.883, "HSE06": 1.895, "PBEsol": 1.756, "RPBE": 1.811}}, "host_crystal": {"primitive_cell_Å": ["3.3114 3.3114 2.9940", "-3.3114 -3.3114 2.9940", "3.3114 -3.3114 -2.9940"], "supercell_matrices": {"96 sites": [[2, 0, 0], [0, 2, 0], [0, 0, 2]]}}, "run_times": ["r²SCAN relaxation, force constants and local modes, in VASP, in the small cell (97 atoms): 3,669 s on 16 vCPUs (Intel Xeon).", "HSE06 relaxation and displacements, in VASP, in the small cell (97 atoms): 4,025 s on 32 vCPUs (Intel Xeon).", "PBEsol relaxation and displacements, in VASP, in the small cell (97 atoms): 632 s on 16 vCPUs (AMD EPYC).", "RPBE relaxation and displacements, in VASP, in the small cell (97 atoms): 721 s on 16 vCPUs (Intel Xeon).", "r²SCAN single point at another spin, in VASP, in the small cell (97 atoms): 478 s on 16 vCPUs (AMD EPYC)."]}